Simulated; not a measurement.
{"formula": "CaSi2O5", "space_group": "C2/c", "property": "infrared spectrum", "method": {"name": "r²SCAN, from the harmonic vibrations at Γ and the Born charges", "program": "dft", "known_error": "In our tests of r²SCAN on 200 measured infrared and Raman lines of 41 crystals, half of the frequencies were within 1.6% and nine in ten within 7%, soft ones worst, but no intensity was compared with a measurement."}, "notes": ["By symmetry, the optical modes are 9Ag + 12Bg, seen in Raman spectra alone; and 11Au + 13Bu, seen in infrared spectra alone.", "Only a few kinds of bond are examined in naming a mode's motion, so it may also stretch others.", "The lines are at their harmonic, transverse frequencies. Stability away from Γ wasn't calculated. Intensities are areas, averaged over directions and for a mole of the formula as it's written. A relative one has the largest as 100, and is null where symmetry forbids the line. Brackets give the direction of the field that is absorbed. Only the main shares of the kinetic energy are given.", "The remaining notes are on the crystal's structure and ground state.", "The gap in r²SCAN is typically 20 to 30% too narrow, by our tests."], "values": {"infrared_active_lines": 24, "strongest_line_cm-1": 856, "its_intensity_km_per_mol": 1211, "total_intensity_km_per_mol": 6965, "highest_polar_longitudinal_frequency_cm-1": 1053, "lines": [{"frequency_cm-1": 115, "symmetry": "Bg", "relative_intensity": null, "raman_active": true, "kinetic_energy": "Ca 73%, O 22%"}, {"frequency_cm-1": 161, "symmetry": "Bg", "relative_intensity": null, "raman_active": true, "kinetic_energy": "O 78%, Si 17%"}, {"frequency_cm-1": 169, "symmetry": "Bu (⊥ b)", "relative_intensity": 13, "raman_active": false, "kinetic_energy": "Ca 67%, O 23%"}, {"frequency_cm-1": 197, "symmetry": "Ag", "relative_intensity": null, "raman_active": true, "kinetic_energy": "O 53%, Ca 30%, Si 17%"}, {"frequency_cm-1": 258, "symmetry": "Bg", "relative_intensity": null, "raman_active": true, "kinetic_energy": "Ca 76%, O 17%"}, {"frequency_cm-1": 259, "symmetry": "Bu (⊥ b)", "relative_intensity": 7, "raman_active": false, "kinetic_energy": "Ca 67%, O 17%, Si 15%"}, {"frequency_cm-1": 273, "symmetry": "Au (∥ b)", "relative_intensity": 0, "raman_active": false, "kinetic_energy": "O 66%, Si 24%"}, {"frequency_cm-1": 280, "symmetry": "Bg", "relative_intensity": null, "raman_active": true, "kinetic_energy": "O 76%, Ca 20%"}, {"frequency_cm-1": 300, "symmetry": "Bu (⊥ b)", "relative_intensity": 9, "raman_active": false, "kinetic_energy": "O 75%, Si 19%"}, {"frequency_cm-1": 311, "symmetry": "Au (∥ b)", "relative_intensity": 2, "raman_active": false, "kinetic_energy": "Ca 46%, O 36%, Si 19%"}, {"frequency_cm-1": 321, "symmetry": "Ag", "relative_intensity": null, "raman_active": true, "kinetic_energy": "Ca 66%, O 31%"}, {"frequency_cm-1": 353, "symmetry": "Bg", "relative_intensity": null, "raman_active": true, "kinetic_energy": "O 63%, Si 24%"}, {"frequency_cm-1": 355, "symmetry": "Ag", "relative_intensity": null, "raman_active": true, "kinetic_energy": "O 86%"}, {"frequency_cm-1": 359, "symmetry": "Bu (⊥ b)", "relative_intensity": 22, "raman_active": false, "kinetic_energy": "O 55%, Si 42%"}, {"frequency_cm-1": 360, "symmetry": "Au (∥ b)", "relative_intensity": 41, "raman_active": false, "kinetic_energy": "O 47%, Si 40%"}, {"frequency_cm-1": 378, "symmetry": "Bu (⊥ b)", "relative_intensity": 40, "raman_active": false, "kinetic_energy": "O 58%, Si 41%", "motion": "stretches Si–O"}, {"frequency_cm-1": 399, "symmetry": "Bg", "relative_intensity": null, "raman_active": true, "kinetic_energy": "O 76%, Si 16%"}, {"frequency_cm-1": 415, "symmetry": "Ag", "relative_intensity": null, "raman_active": true, "kinetic_energy": "O 99%"}, {"frequency_cm-1": 431, "symmetry": "Bu (⊥ b)", "relative_intensity": 26, "raman_active": false, "kinetic_energy": "O 50%, Si 47%"}, {"frequency_cm-1": 445, "symmetry": "Bg", "relative_intensity": null, "raman_active": true, "kinetic_energy": "O 82%, Si 17%"}, {"frequency_cm-1": 446, "symmetry": "Bu (⊥ b)", "relative_intensity": 11, "raman_active": false, "kinetic_energy": "Si 52%, O 47%"}, {"frequency_cm-1": 449, "symmetry": "Au (∥ b)", "relative_intensity": 17, "raman_active": false, "kinetic_energy": "O 81%"}, {"frequency_cm-1": 456, "symmetry": "Au (∥ b)", "relative_intensity": 20, "raman_active": false, "kinetic_energy": "O 68%, Si 32%"}, {"frequency_cm-1": 463, "symmetry": "Bu (⊥ b)", "relative_intensity": 36, "raman_active": false, "kinetic_energy": "O 53%, Si 44%"}, {"frequency_cm-1": 466, "symmetry": "Ag", "relative_intensity": null, "raman_active": true, "kinetic_energy": "O 93%"}, {"frequency_cm-1": 510, "symmetry": "Bu (⊥ b)", "relative_intensity": 33, "raman_active": false, "kinetic_energy": "O 71%, Si 27%"}, {"frequency_cm-1": 542, "symmetry": "Ag", "relative_intensity": null, "raman_active": true, "kinetic_energy": "O 93%"}, {"frequency_cm-1": 545, "symmetry": "Au (∥ b)", "relative_intensity": 29, "raman_active": false, "kinetic_energy": "Si 56%, O 44%"}, {"frequency_cm-1": 555, "symmetry": "Au (∥ b)", "relative_intensity": 8, "raman_active": false, "kinetic_energy": "O 53%, Si 47%", "motion": "stretches Si–O"}, {"frequency_cm-1": 570, "symmetry": "Bg", "relative_intensity": null, "raman_active": true, "kinetic_energy": "O 82%"}, {"frequency_cm-1": 580, "symmetry": "Bg", "relative_intensity": null, "raman_active": true, "kinetic_energy": "O 89%"}, {"frequency_cm-1": 612, "symmetry": "Bu (⊥ b)", "relative_intensity": 6, "raman_active": false, "kinetic_energy": "O 55%, Si 43%", "motion": "stretches Si–O"}, {"frequency_cm-1": 622, "symmetry": "Au (∥ b)", "relative_intensity": 20, "raman_active": false, "kinetic_energy": "O 91%"}, {"frequency_cm-1": 642, "symmetry": "Ag", "relative_intensity": null, "raman_active": true, "kinetic_energy": "O 86%"}, {"frequency_cm-1": 732, "symmetry": "Au (∥ b)", "relative_intensity": 12, "raman_active": false, "kinetic_energy": "Si 83%, O 16%", "motion": "stretches Si–O"}, {"frequency_cm-1": 764, "symmetry": "Bg", "relative_intensity": null, "raman_active": true, "kinetic_energy": "O 81%, Si 18%", "motion": "stretches Si–O"}, {"frequency_cm-1": 856, "symmetry": "Bu (⊥ b)", "relative_intensity": 100, "raman_active": false, "kinetic_energy": "O 71%, Si 29%", "motion": "stretches Si–O"}, {"frequency_cm-1": 887, "symmetry": "Bg", "relative_intensity": null, "raman_active": true, "kinetic_energy": "O 58%, Si 42%", "motion": "stretches Si–O"}, {"frequency_cm-1": 908, "symmetry": "Au (∥ b)", "relative_intensity": 12, "raman_active": false, "kinetic_energy": "O 90%", "motion": "stretches Si–O"}, {"frequency_cm-1": 911, "symmetry": "Ag", "relative_intensity": null, "raman_active": true, "kinetic_energy": "O 71%, Si 29%", "motion": "stretches Si–O"}, {"frequency_cm-1": 912, "symmetry": "Bu (⊥ b)", "relative_intensity": 53, "raman_active": false, "kinetic_energy": "O 63%, Si 37%", "motion": "stretches Si–O"}, {"frequency_cm-1": 921, "symmetry": "Ag", "relative_intensity": null, "raman_active": true, "kinetic_energy": "O 88%", "motion": "stretches Si–O"}, {"frequency_cm-1": 943, "symmetry": "Au (∥ b)", "relative_intensity": 43, "raman_active": false, "kinetic_energy": "O 62%, Si 38%", "motion": "stretches Si–O"}, {"frequency_cm-1": 948, "symmetry": "Bu (⊥ b)", "relative_intensity": 15, "raman_active": false, "kinetic_energy": "O 71%, Si 29%", "motion": "stretches Si–O"}, {"frequency_cm-1": 1025, "symmetry": "Bg", "relative_intensity": null, "raman_active": true, "kinetic_energy": "O 75%, Si 25%", "motion": "stretches Si–O"}]}, "structure": {"cell": {"a": 6.355, "b": 8.393, "c": 6.561, "beta": 113.35}, "sites": [["Ca", "4e", 0, 0.3286, 0.25], ["Si", "4a", 0, 0, 0], ["Si", "4e", 0, 0.6858, 0.25], ["O", "4e", 0, 0.0593, 0.25], ["O", "8f", 0.0958, 0.2003, 0.6037], ["O", "8f", 0.1977, 0.4332, 0.9129]], "relaxed_in": "r²SCAN", "starting_structure": "a guess, made by putting other elements into another crystal's structure, and relaxing or resizing it with learned potentials"}, "ground_state": {"method": "r²SCAN", "program": "dft", "energy_above_hull_meV_per_atom": 61, "magnetic_order": "none"}, "notes_on_the_results": {"notes": ["The Born charges, as means over directions and each element's atoms, are 2.43 for Ca, 3.65 for Si and −1.95 for O. A line's dipole needn't follow from the mean Born charges, since their principal values run from 2.99 to 4.36 for Si and from −2.76 to −1.39 for O.", "The remaining notes are on the crystal's structure and ground state.", "The crystal's relaxation began in space group P-1 with 16 atoms in the primitive cell, and ended within 0.03 Å of the higher symmetry of space group C2/c."]}, "run_times": {"this_property": ["r²SCAN DFPT Γ-point phonons, permittivity and Born charges with their ground state (16 atoms, 72 k-points, further k-points of its own for the field's response): 49 s on 16 vCPUs (Intel Xeon)."]}}